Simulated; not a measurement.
{"material": "R-3m LaSb₅O₁₂(10-11) on P-3m1 SrZn₂P₂(0001)", "family": "junctions of semiconductors and insulators", "design": {"substrate": "SrZn2P2", "film": "LaSb5O12", "fit": 1}, "method": "One abrupt interface between two stoichiometric slabs in vacuum, at 0 K, with the film strained to the substrate. Indices are on the axes of each space group's standard setting. Each crystal was relaxed beforehand in r²SCAN+rVV10 in VASP. The learned potential PET-MAD ranked its faces and endings, and with D3 chose the arrangement, and but for magnetic metals and some other magnets set the film's thinning and inner displacements and each slab's far face, which DFT holds as they are. r²SCAN+rVV10 in our DFT code (PAW, 480 eV, dipole correction) relaxed up to 6 Å on each side of the interface, and the same atoms of each slab alone, for up to three pairs of endings. The values are those of the pair with the highest work of separation less the cost of its two cuts, which is the potential's less what the bare slabs gain in DFT. Band edges are those of the unstrained bulk crystals in HSE06, plus any spin–orbit shift from r²SCAN in VASP, lined up by the atoms' potentials in each slab's middle, and followed to the interface along any field there.", "check_against_measurements": {"summary": "The valence offsets were compared with published measurements on 103 pairs, whatever face was measured, and the conduction offsets on 40, many of them derived from measured gaps. They were 0.91 and 0.93 eV off (root mean square). Half of the valence offsets were within 0.38 eV, but 19 missed by over 1 eV, and the worst by 3.9 eV. Sorted afterwards, those with a face that is said to be made neutral by a partly filled plane, or with a warning of a field, did no better than predicting no change, and those with a gap of over 6 eV were about 1.2 eV off. The work and the dipole are unchecked. About a fifth of the library was added after this comparison: most of its magnets, ordered alloys and semimetals, every crystal of over 24 atoms, and those with Pr, Nd or a noble gas.", "properties": {"valence offset": {"bar": "missed, with a mean error in a change of 0.92 eV, against a bar of 0.35 and 1.76 for predicting no change", "least_change_taken_as_resolved": "0.95 eV"}, "conduction offset": {"bar": "missed, with a mean error in a change of 0.70 eV, against a bar of 0.35 and 1.42 for predicting no change", "least_change_taken_as_resolved": "0.95 eV"}}}, "warnings": ["Nothing tests how far the two crystals would react in time, or whether this interface could be grown. Other faces, endings or oxygen contents can give very different values."], "caution": "Some of these results are doubtful; see the notes after them.", "substrate": {"formula": "SrZn2P2", "space_group": "P-3m1", "lattice_lengths_A": [4.068, 4.068, 7.079], "face": "(0001)", "cells_in_the_ending": 1, "outer_planes_before_relaxing": "Zn, P at 0.7 Å, Sr at 2.6 Å", "on_the_relaxed_bare_face": "each element's outermost atom lies at a depth of 0.0 Å for Zn, 0.3 Å for P and 2.4 Å for Sr", "hse06_gap_eV": 1.45, "r2scan_rvv10_gap_without_spin_orbit_coupling_eV": 1.05, "spin_orbit_coupling_included": true, "bare_ionisation_energy_eV": 5.01, "bare_electron_affinity_eV": 3.57}, "film": {"formula": "LaSb5O12", "space_group": "R-3m", "lattice_lengths_A": [7.285, 7.285, 16.403], "face": "(10-11)", "cells_in_the_ending": 2, "outer_planes_before_relaxing": "SbO₂, Sb₂ at 1.2 Å, O₄ at 1.7 Å, O₆ at 2.4 Å", "on_the_relaxed_bare_face": "each element's outermost atom lies at a depth of 0.0 Å for O, 0.4 Å for Sb and 3.4 Å for La", "note": "The lattice lengths are the unstrained crystal's, and the bare levels the strained film's.", "hse06_gap_eV": 4.7, "r2scan_rvv10_gap_without_spin_orbit_coupling_eV": 3.91, "spin_orbit_coupling_included": true, "bare_ionisation_energy_eV": 8.24, "bare_electron_affinity_eV": 3.53}, "fit": "2 cells of LaSb₅O₁₂(10-11) on 6 of SrZn₂P₂(0001), with [01-1-1] along [1-100], in 86.0 Å² and 264 atoms; the film is strained by +4.2% and −3.3% in the plane and +0.1% along its normal", "values": {"valence_offset_eV": -2.8, "conduction_offset_eV": 0.46, "work_of_separation_J_per_m2": 0.74, "shortest_distance_across_A": 1.72, "interface_dipole_eV": 0.43, "alignment": "straddling (type I), with the lower conduction edge in SrZn₂P₂ and the higher valence edge in SrZn₂P₂"}, "standard_errors": {}, "definitions": {"valence_offset_eV": "The film's valence edge less the substrate's.", "conduction_offset_eV": "The film's conduction edge less the substrate's.", "work_of_separation_J_per_m2": "The energy to part the interface into two relaxed slabs, with the film still strained.", "shortest_distance_across_A": "The shortest distance between an atom of the substrate and one of the film.", "interface_dipole_eV": "How far joining raises the film's levels against the substrate's, from where a common vacuum level puts them."}, "search": ["the learned potential PET-MAD, with D3's dispersion, relaxed 32 placings, and has a work of separation of 0.78 J/m² for this one", "SrZn₂P₂ ends, before relaxing and in one cell of its face, in Zn, P at 0.7 Å, Sr at 2.6 Å", "LaSb₅O₁₂(10-11) is made neutral by a partly filled outer plane, and ends, before relaxing and in 2 cells of its face, in SbO₂, Sb₂ at 1.2 Å, O₄ at 1.7 Å, O₆ at 2.4 Å"], "other_endings": [], "bonding": "shortest distance across 1.72 Å (O–P, the film's atom first); contacts within 1.17 times their covalent radii and 0.7 Å of both atoms' shortest: O–P 1.2 per nm² at 1.72 Å, O–Zn 4.7 per nm² at 1.96–2.18 Å, Sb–P 1.2 per nm² at 2.72 Å, Sb–Zn 1.2 per nm² at 2.80 Å", "structure": {"cell_A": [[0.0, 7.046, 0.0], [-12.204, 0.0, 0.0], [0.0, 0.0, 64.8]], "symbols": "Zn P Sr P Zn Zn P Sr P Zn Zn P Sr P Zn Zn P Sr P Zn Zn P Sr P Zn Zn P Sr P Zn Zn P Sr P Zn Zn P Sr P Zn Zn P Sr P Zn Zn P Sr P Zn Zn P Sr P Zn Zn P Sr P Zn Zn P Sr P Zn Zn P Sr P Zn Zn P Sr P Zn Zn P Sr P Zn Zn P Sr P Zn Zn P Sr P Zn Zn P Sr P Zn Zn P Sr P Zn Zn P Sr P Zn Zn P Sr P Zn Zn P Sr P Zn Zn P Sr P Zn O O Sb Sb Sb O O O O O O O O O O La Sb Sb La Sb Sb O O O O O O O O O O Sb Sb O O Sb Sb O O Sb Sb O O O O O O O O O O La Sb Sb La Sb Sb O O O O O O O O O O Sb Sb O O Sb Sb O O Sb Sb O O O O O O O O O O La Sb Sb La Sb Sb O O O O O O O O O O Sb Sb O O Sb Sb O O Sb Sb O O O O O O O O O O La Sb Sb La Sb Sb O O O O O O O O O O Sb Sb Sb O O", "substrate_atoms": 120, "positions_from_the_learned_potential_A": [[-6.1, 1.18, 6.53], [-8.14, 2.35, 6.88], [-8.14, 0.0, 8.95], [-6.1, 1.17, 10.88], [-8.14, 2.35, 11.54], [-6.1, 1.17, 13.39], [-8.14, 2.35, 14.05], [-8.14, -0.0, 16.01], [-6.1, 1.17, 17.96], [-8.14, 2.35, 18.62], [-6.1, 1.17, 20.47], [-8.14, 2.35, 21.13], [-8.14, -0.0, 23.08], [-6.1, 1.17, 25.04], [-8.14, 2.35, 25.7], [-6.1, 1.17, 27.55], [-8.16, 2.34, 28.22], [-8.25, 7.01, 30.21], [-6.03, 1.14, 31.68], [-8.06, 2.36, 32.54], [-8.14, 4.7, 6.53], [-10.17, 5.87, 6.88], [-10.17, 3.52, 8.95], [-8.14, 4.7, 10.88], [-10.17, 5.87, 11.54], [-8.14, 4.7, 13.39], [-10.17, 5.87, 14.05], [-10.17, 3.52, 16.01], [-8.14, 4.7, 17.96], [-10.17, 5.87, 18.62], [-8.14, 4.7, 20.47], [-10.17, 5.87, 21.13], [-10.17, 3.52, 23.08], [-8.14, 4.7, 25.04], [-10.17, 5.87, 25.7], [-8.14, 4.7, 27.55], [-10.19, 5.86, 28.23], [-10.23, 3.53, 30.29], [-8.2, 4.67, 32.25], [-10.31, 5.44, 33.39], [-2.04, 1.18, 6.53], [-4.07, 2.35, 6.88], [-4.07, 0.0, 8.95], [-2.03, 1.17, 10.88], [-4.07, 2.35, 11.54], [-2.03, 1.17, 13.39], [-4.07, 2.35, 14.05], [-4.07, -0.0, 16.01], [-2.03, 1.17, 17.96], [-4.07, 2.35, 18.62], [-2.03, 1.17, 20.47], [-4.07, 2.35, 21.13], [-4.07, -0.0, 23.08], [-2.03, 1.17, 25.04], [-4.07, 2.35, 25.7], [-2.03, 1.17, 27.55], [-4.06, 2.36, 28.18], [-3.98, 7.01, 30.04], [-2.04, 1.22, 32.27], [-4.03, 2.35, 32.35], [-4.07, 4.7, 6.53], [-6.11, 5.87, 6.88], [-6.1, 3.52, 8.95], [-4.07, 4.7, 10.88], [-6.1, 5.87, 11.54], [-4.07, 4.7, 13.39], [-6.1, 5.87, 14.05], [-6.1, 3.52, 16.01], [-4.07, 4.7, 17.96], [-6.1, 5.87, 18.62], [-4.07, 4.7, 20.47], [-6.1, 5.87, 21.13], [-6.1, 3.52, 23.08], [-4.07, 4.7, 25.04], [-6.1, 5.87, 25.7], [-4.07, 4.7, 27.55], [-6.12, 5.89, 28.18], [-6.14, 3.58, 30.06], [-4.06, 4.68, 31.98], [-6.12, 5.78, 32.45], [-10.17, 1.18, 6.53], [-0.0, 2.35, 6.88], [-0.0, 0.0, 8.95], [-10.17, 1.17, 10.88], [-0.0, 2.35, 11.54], [-10.17, 1.17, 13.39], [-0.0, 2.35, 14.05], [0.0, 0.0, 16.01], [-10.17, 1.17, 17.96], [-0.0, 2.35, 18.62], [-10.17, 1.17, 20.47], [-0.0, 2.35, 21.13], [0.0, 0.0, 23.08], [-10.17, 1.17, 25.04], [-0.0, 2.35, 25.7], [-10.17, 1.17, 27.55], [-12.19, 2.34, 28.21], [-12.18, 0.04, 30.3], [-10.06, 1.05, 32.52], [-0.75, 2.9, 33.57], [-0.0, 4.7, 6.53], [-2.04, 5.87, 6.88], [-2.04, 3.52, 8.95], [-0.0, 4.7, 10.88], [-2.03, 5.87, 11.54], [-0.0, 4.7, 13.39], [-2.03, 5.87, 14.05], [-2.03, 3.52, 16.01], [-0.0, 4.7, 17.96], [-2.03, 5.87, 18.62], [-0.0, 4.7, 20.47], [-2.03, 5.87, 21.13], [-2.03, 3.52, 23.08], [-0.0, 4.7, 25.04], [-2.03, 5.87, 25.7], [-0.0, 4.7, 27.55], [-2.0, 5.86, 28.19], [-1.97, 3.5, 30.15], [-0.08, 4.74, 32.16], [-2.06, 5.93, 32.55], [-4.12, 3.75, 58.27], [-8.7, 5.48, 58.09], [-7.67, 3.85, 57.88], [-3.56, 3.82, 56.54], [-9.59, 6.82, 56.94], [-6.43, 4.41, 56.44], [-3.1, 5.79, 56.19], [-0.49, 0.51, 56.27], [-8.73, 2.98, 56.44], [-4.31, 2.14, 55.72], [-1.76, 3.44, 55.94], [-10.42, 5.47, 55.78], [-8.04, 6.96, 55.74], [-5.54, 6.93, 55.61], [-11.43, 3.09, 55.73], [-6.77, 2.07, 54.73], [-6.81, 5.62, 54.91], [-3.77, 0.21, 54.89], [-0.67, 5.66, 54.87], [-0.64, 1.96, 55.02], [-9.83, 3.76, 54.91], [-2.12, 0.92, 54.25], [-8.1, 4.35, 54.2], [-3.11, 5.76, 53.67], [-5.5, 4.32, 54.08], [-9.26, 2.08, 54.0], [-11.75, 0.67, 53.86], [-0.87, 3.23, 53.45], [-4.74, 1.09, 53.36], [-7.08, 6.78, 53.34], [-10.76, 4.58, 53.36], [-4.02, 4.32, 52.74], [-10.15, 0.78, 52.77], [-0.74, 5.6, 52.21], [-6.85, 2.08, 52.21], [-5.87, 0.37, 51.93], [-11.97, 3.89, 51.93], [-4.88, 5.7, 51.65], [-10.99, 2.18, 51.65], [-1.57, 7.02, 51.09], [-7.67, 3.5, 51.09], [-4.67, 1.01, 50.5], [-0.91, 3.19, 50.49], [-10.77, 4.54, 50.5], [-7.01, 6.71, 50.49], [-2.45, 5.73, 49.89], [-0.01, 0.08, 49.89], [-8.55, 2.21, 49.89], [-6.12, 3.6, 49.89], [-3.58, 3.45, 49.71], [-9.68, 6.98, 49.71], [-4.93, 5.79, 48.98], [-4.93, 2.27, 48.98], [-1.88, 4.03, 48.99], [-11.03, 2.27, 48.98], [-11.03, 5.79, 48.98], [-7.98, 0.51, 48.99], [-0.18, 4.61, 48.25], [-6.28, 1.09, 48.25], [-1.31, 2.33, 48.08], [-3.75, 0.94, 48.08], [-7.42, 5.85, 48.08], [-9.85, 4.46, 48.08], [-11.29, 7.04, 47.47], [-2.85, 4.87, 47.47], [-5.19, 3.52, 47.47], [-8.95, 1.34, 47.47], [-2.19, 1.04, 46.88], [-8.3, 4.56, 46.88], [-11.08, 2.36, 46.32], [-4.98, 5.88, 46.32], [-3.99, 4.17, 46.04], [-10.1, 0.65, 46.04], [-3.01, 2.46, 45.75], [-9.12, 5.98, 45.75], [-11.9, 3.78, 45.2], [-5.8, 0.26, 45.2], [-2.8, 4.82, 44.61], [-11.24, 7.0, 44.6], [-8.9, 1.29, 44.61], [-5.14, 3.47, 44.6], [-0.58, 2.49, 43.99], [-10.35, 3.88, 43.99], [-6.68, 6.01, 43.99], [-4.24, 0.36, 43.99], [-1.71, 0.21, 43.82], [-7.81, 3.74, 43.82], [-3.06, 2.55, 43.09], [-3.06, 6.07, 43.09], [-0.01, 0.79, 43.09], [-9.16, 6.07, 43.09], [-9.16, 2.55, 43.09], [-6.11, 4.31, 43.09], [-10.51, 1.37, 42.36], [-4.41, 4.89, 42.36], [-11.65, 6.14, 42.19], [-1.88, 4.74, 42.19], [-5.54, 2.61, 42.19], [-7.98, 1.22, 42.19], [-9.42, 3.8, 41.57], [-0.98, 1.63, 41.58], [-3.32, 0.28, 41.57], [-7.08, 5.15, 41.58], [-0.32, 4.84, 40.99], [-6.42, 1.32, 40.99], [-9.21, 6.17, 40.43], [-3.1, 2.64, 40.43], [-2.12, 0.93, 40.14], [-8.22, 4.45, 40.14], [-1.08, 6.28, 39.82], [-7.24, 2.74, 39.86], [-10.05, 0.48, 39.3], [-3.8, 4.06, 39.22], [-0.96, 1.61, 38.65], [-9.32, 3.82, 38.62], [-6.93, 5.12, 38.85], [-3.22, 0.18, 38.69], [-10.79, 6.31, 37.92], [-8.38, 0.61, 38.27], [-4.71, 2.73, 38.09], [-2.3, 4.14, 37.91], [-11.97, 4.07, 37.66], [-5.83, 0.49, 37.94], [-1.11, 6.34, 37.29], [-1.09, 2.79, 36.99], [-10.24, 4.61, 36.92], [-7.26, 2.82, 37.42], [-7.19, 6.31, 37.33], [-4.14, 1.05, 37.17], [-8.4, 5.08, 36.47], [-2.46, 1.53, 36.4], [-9.64, 2.84, 36.2], [-12.12, 1.3, 36.28], [-3.57, 6.39, 36.25], [-5.93, 4.92, 36.58], [-7.54, 0.6, 35.92], [-10.9, 5.46, 35.3], [-1.19, 3.7, 35.3], [-5.1, 1.94, 35.62], [-10.33, 1.1, 35.49], [-4.52, 5.03, 35.24], [-6.46, 1.22, 34.4], [-11.05, 1.83, 33.66], [-5.65, 6.44, 34.29]], "relaxed_positions_A": [[-6.1, 1.18, 6.53], [-8.14, 2.35, 6.88], [-8.14, 0.0, 8.95], [-6.1, 1.17, 10.88], [-8.14, 2.35, 11.54], [-6.1, 1.17, 13.39], [-8.14, 2.35, 14.05], [-8.14, 0.0, 16.01], [-6.1, 1.17, 17.96], [-8.14, 2.35, 18.62], [-6.1, 1.17, 20.47], [-8.14, 2.35, 21.13], [-8.14, 0.0, 23.08], [-6.1, 1.17, 25.04], [-8.14, 2.35, 25.7], [-6.1, 1.17, 27.55], [-8.16, 2.35, 28.23], [-8.21, 7.02, 30.16], [-6.05, 1.16, 31.73], [-8.12, 2.4, 32.51], [-8.14, 4.7, 6.53], [-10.17, 5.87, 6.88], [-10.17, 3.52, 8.95], [-8.14, 4.7, 10.88], [-10.17, 5.87, 11.54], [-8.14, 4.7, 13.39], [-10.17, 5.87, 14.05], [-10.17, 3.52, 16.01], [-8.14, 4.7, 17.96], [-10.17, 5.87, 18.62], [-8.14, 4.7, 20.47], [-10.17, 5.87, 21.13], [-10.17, 3.52, 23.08], [-8.14, 4.7, 25.04], [-10.17, 5.87, 25.7], [-8.14, 4.7, 27.55], [-10.19, 5.87, 28.24], [-10.23, 3.56, 30.27], [-8.22, 4.71, 32.28], [-10.33, 5.5, 33.42], [-2.04, 1.18, 6.53], [-4.07, 2.35, 6.88], [-4.07, 0.0, 8.95], [-2.03, 1.17, 10.88], [-4.07, 2.35, 11.54], [-2.03, 1.17, 13.39], [-4.07, 2.35, 14.05], [-4.07, 0.0, 16.01], [-2.03, 1.17, 17.96], [-4.07, 2.35, 18.62], [-2.03, 1.17, 20.47], [-4.07, 2.35, 21.13], [-4.07, 0.0, 23.08], [-2.03, 1.17, 25.04], [-4.07, 2.35, 25.7], [-2.03, 1.17, 27.55], [-4.06, 2.36, 28.19], [-3.99, 7.02, 30.04], [-2.04, 1.22, 32.34], [-4.04, 2.34, 32.36], [-4.07, 4.7, 6.53], [-6.11, 5.87, 6.88], [-6.1, 3.52, 8.95], [-4.07, 4.7, 10.88], [-6.1, 5.87, 11.54], [-4.07, 4.7, 13.39], [-6.1, 5.87, 14.05], [-6.1, 3.52, 16.01], [-4.07, 4.7, 17.96], [-6.1, 5.87, 18.62], [-4.07, 4.7, 20.47], [-6.1, 5.87, 21.13], [-6.1, 3.52, 23.08], [-4.07, 4.7, 25.04], [-6.1, 5.87, 25.7], [-4.07, 4.7, 27.55], [-6.12, 5.89, 28.19], [-6.15, 3.58, 30.07], [-4.06, 4.68, 31.99], [-6.11, 5.78, 32.47], [-10.17, 1.18, 6.53], [-0.0, 2.35, 6.88], [-0.0, 0.0, 8.95], [-10.17, 1.17, 10.88], [0.0, 2.35, 11.54], [-10.17, 1.17, 13.39], [0.0, 2.35, 14.05], [0.0, 0.0, 16.01], [-10.17, 1.17, 17.96], [0.0, 2.35, 18.62], [-10.17, 1.17, 20.47], [0.0, 2.35, 21.13], [0.0, 0.0, 23.08], [-10.17, 1.17, 25.04], [0.0, 2.35, 25.7], [-10.17, 1.17, 27.55], [-12.19, 2.34, 28.22], [-12.18, 0.04, 30.3], [-10.09, 1.07, 32.56], [-0.76, 2.93, 33.63], [-0.0, 4.7, 6.53], [-2.04, 5.87, 6.88], [-2.04, 3.52, 8.95], [-0.0, 4.7, 10.88], [-2.03, 5.87, 11.54], [0.0, 4.7, 13.39], [-2.03, 5.87, 14.05], [-2.03, 3.52, 16.01], [0.0, 4.7, 17.96], [-2.03, 5.87, 18.62], [0.0, 4.7, 20.47], [-2.03, 5.87, 21.13], [-2.03, 3.52, 23.08], [0.0, 4.7, 25.04], [-2.03, 5.87, 25.7], [0.0, 4.7, 27.55], [-2.0, 5.87, 28.2], [-1.96, 3.5, 30.16], [-0.09, 4.74, 32.22], [-2.08, 5.93, 32.58], [-4.1, 3.71, 58.28], [-8.68, 5.45, 58.11], [-7.65, 3.82, 57.9], [-3.55, 3.78, 56.55], [-9.58, 6.78, 56.95], [-6.41, 4.37, 56.46], [-3.08, 5.76, 56.2], [-0.48, 0.47, 56.28], [-8.71, 2.95, 56.45], [-4.3, 2.11, 55.73], [-1.74, 3.41, 55.95], [-10.4, 5.43, 55.79], [-8.02, 6.93, 55.75], [-5.52, 6.9, 55.62], [-11.42, 3.05, 55.74], [-6.75, 2.03, 54.75], [-6.79, 5.58, 54.92], [-3.76, 0.18, 54.9], [-0.66, 5.62, 54.88], [-0.62, 1.92, 55.03], [-9.82, 3.72, 54.92], [-2.11, 0.88, 54.26], [-8.08, 4.31, 54.21], [-3.1, 5.73, 53.69], [-5.48, 4.29, 54.09], [-9.24, 2.05, 54.01], [-11.73, 0.64, 53.87], [-0.86, 3.19, 53.46], [-4.72, 1.06, 53.38], [-7.06, 6.75, 53.35], [-10.75, 4.54, 53.37], [-4.0, 4.29, 52.75], [-10.13, 0.75, 52.78], [-0.73, 5.57, 52.22], [-6.83, 2.05, 52.22], [-5.85, 0.33, 51.94], [-11.95, 3.86, 51.94], [-4.87, 5.67, 51.66], [-10.97, 2.14, 51.66], [-1.55, 6.99, 51.1], [-7.65, 3.47, 51.1], [-4.66, 0.98, 50.51], [-0.9, 3.16, 50.5], [-10.76, 4.5, 50.51], [-7.0, 6.68, 50.5], [-2.43, 5.7, 49.9], [0.0, 0.04, 49.9], [-8.53, 2.18, 49.9], [-6.1, 3.57, 49.9], [-3.57, 3.42, 49.72], [-9.67, 6.94, 49.72], [-4.91, 5.76, 48.99], [-4.92, 2.23, 49.0], [-1.86, 4.0, 49.0], [-11.01, 2.23, 48.99], [-11.02, 5.76, 49.0], [-7.97, 0.47, 49.0], [-0.17, 4.58, 48.27], [-6.27, 1.05, 48.27], [-1.3, 2.3, 48.09], [-3.73, 0.9, 48.1], [-7.4, 5.82, 48.09], [-9.83, 4.42, 48.1], [-11.28, 7.01, 47.48], [-2.83, 4.83, 47.49], [-5.17, 3.49, 47.48], [-8.93, 1.31, 47.49], [-2.18, 1.01, 46.89], [-8.28, 4.53, 46.89], [-11.06, 2.33, 46.33], [-4.96, 5.85, 46.33], [-3.98, 4.14, 46.05], [-10.08, 0.61, 46.05], [-3.0, 2.42, 45.77], [-9.1, 5.95, 45.77], [-11.88, 3.75, 45.21], [-5.78, 0.23, 45.21], [-2.79, 4.78, 44.62], [-11.23, 6.96, 44.61], [-8.89, 1.26, 44.62], [-5.13, 3.44, 44.61], [-0.56, 2.46, 44.0], [-10.33, 3.85, 44.01], [-6.66, 5.98, 44.0], [-4.23, 0.33, 44.01], [-1.7, 0.18, 43.83], [-7.8, 3.7, 43.83], [-3.04, 2.52, 43.1], [-3.05, 6.04, 43.1], [0.01, 0.76, 43.1], [-9.14, 6.04, 43.1], [-9.15, 2.52, 43.1], [-6.1, 4.28, 43.1], [-10.5, 1.34, 42.37], [-4.4, 4.86, 42.37], [-11.63, 6.1, 42.2], [-1.86, 4.71, 42.2], [-5.53, 2.58, 42.2], [-7.96, 1.18, 42.2], [-9.4, 3.77, 41.59], [-0.96, 1.59, 41.59], [-3.3, 0.25, 41.59], [-7.06, 5.11, 41.59], [-0.31, 4.81, 41.0], [-6.41, 1.29, 41.0], [-9.19, 6.13, 40.44], [-3.09, 2.61, 40.44], [-2.11, 0.9, 40.16], [-8.21, 4.42, 40.16], [-1.07, 6.24, 39.85], [-7.23, 2.71, 39.89], [-10.03, 0.45, 39.31], [-3.79, 4.03, 39.25], [-0.94, 1.59, 38.69], [-9.32, 3.79, 38.65], [-6.93, 5.09, 38.86], [-3.22, 0.15, 38.72], [-10.79, 6.27, 37.96], [-8.37, 0.57, 38.27], [-4.7, 2.7, 38.13], [-2.29, 4.11, 37.96], [-11.95, 4.03, 37.7], [-5.82, 0.46, 37.94], [-1.09, 6.29, 37.25], [-1.09, 2.76, 37.03], [-10.23, 4.57, 36.96], [-7.24, 2.79, 37.41], [-7.19, 6.28, 37.33], [-4.13, 1.02, 37.2], [-8.41, 5.05, 36.5], [-2.44, 1.51, 36.45], [-9.64, 2.81, 36.24], [-12.11, 1.29, 36.32], [-3.56, 6.36, 36.3], [-5.93, 4.9, 36.57], [-7.54, 0.54, 35.91], [-10.93, 5.43, 35.36], [-1.21, 3.72, 35.37], [-5.09, 1.91, 35.68], [-10.33, 1.09, 35.49], [-4.51, 5.03, 35.25], [-6.44, 1.22, 34.42], [-11.06, 1.88, 33.73], [-5.6, 6.46, 34.29]], "largest_force_eV_per_A": 0.044}, "notes_on_the_results": {"warnings": ["Alone, the slab of LaSb₅O₁₂ has states deep in its gap, as a face that isn't fully reconstructed does. Its bare levels, the dipole and the work may therefore be far from a real surface's, and so may the line-up where the crystals hardly bond.", "The joined cell has rearranged, moving an atom of Zn in SrZn₂P₂ by 1.3 Å and an atom of O in LaSb₅O₁₂ by 1.2 Å, and another search could end elsewhere.", "Alone, the slab of LaSb₅O₁₂ has rearranged, moving an atom of O by 2.4 Å. Its bare levels are that slab's, and the work is measured against it."]}, "run_times": ["structure search with the learned potential PET-MAD and D3 (264 atoms): 876 s on 16 vCPUs (AMD EPYC).", "r²SCAN+rVV10 potentials and edges of a bulk crystal in our DFT code, 2 runs (5 to 18 atoms): 5 to 7 s each on 16 vCPUs (AMD EPYC).", "HSE06 band edges of a bulk crystal in our DFT code, 2 runs (5 to 18 atoms): 10 to 17 s each on 16 vCPUs (AMD EPYC, Intel Xeon).", "r²SCAN+rVV10 relaxation of a slab in our DFT code, 3 runs (120 to 264 atoms): 111 to 2,204 s each on 16 vCPUs (Intel Xeon).", "r²SCAN+rVV10 single point of a slab in our DFT code, 3 runs (120 to 264 atoms): 168 to 756 s each on 16 vCPUs (Intel Xeon)."]}